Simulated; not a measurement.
{"material": "P6₃/mmc Tc(0001) on P-6m2 InSe(0001)", "family": "metals on semiconductors and insulators", "design": {"substrate": "InSe P-6m2", "film": "Tc", "fit": 1}, "method": "One abrupt interface between two stoichiometric slabs in vacuum, at 0 K, with the film strained to the substrate. Indices are on the axes of each space group's standard setting. Each crystal was relaxed beforehand in r²SCAN+rVV10 in VASP. The learned potential PET-MAD ranked its faces and endings, and with D3 chose the arrangement, and but for magnetic metals and some other magnets set the film's thinning and inner displacements and each slab's far face, which DFT holds as they are. r²SCAN+rVV10 in our DFT code (PAW, 480 eV, dipole correction) relaxed up to 6 Å on each side of the interface, and the same atoms of each slab alone, for up to three pairs of endings. The values are those of the pair with the highest work of separation less the cost of its two cuts, which is the potential's less what the bare slabs gain in DFT. Band edges are those of the unstrained bulk crystals in HSE06, plus any spin–orbit shift from r²SCAN in VASP, lined up by the atoms' potentials in each slab's middle, and followed to the interface along any field there.", "check_against_measurements": {"summary": "The barriers were compared with published measurements on 249 pairs, whatever face was measured and with a pair's two barriers related by its measured gap, and were 0.45 eV off for electrons and 0.53 for holes (root mean square), with the largest misses on wide gaps. Their differences between two substrates under one metal beat predicting none, though for electrons only narrowly without the gaps of over 5 eV, but those between two metals on one substrate didn't: they were 0.44 eV off against 0.38, though 70% of those measured at 0.2 eV or more had the right sign. The works were compared with those of 62 pairs, mostly from liquid drops on ceramics or glass and then raised by 28% (the median by which the solid metals' calculated surface energies exceed their liquids' measured surface tensions), and were 0.76 J/m² too high on average, most of all on nitrides, SiC and diamond, and their differences were worse than predicting none (1.04 against 0.54 J/m²). The dipole is unchecked. Where two metals' barriers were calculated to differ by 0.65 eV or more, the measured difference was typically a third of that, so a ranking of metals is the calculation's, and may not hold in real contacts. The 25 electron barriers that were calculated at 0.6 eV or less, with 1.5 eV or more for holes, were 0.5 eV too low on average. About a fifth of the library was added after this comparison: most of its magnets, ordered alloys and semimetals, every crystal of over 24 atoms, and those with Pr, Nd or a noble gas. Eleven electron barriers with those metals, seven of them Cr's, were then 0.77 eV off, or 0.43 without Cr on BN, which was 2.2 eV too low. Three more were stopped unfinished.", "properties": {"electron barrier": {"bar": "missed, with an error in a change of substrate of 0.63 eV, against a bar of 0.40 and 1.31 for predicting no change", "least_change_taken_as_resolved": "0.65 eV"}, "hole barrier": {"bar": "missed, with an error in a change of substrate of 0.80 eV, against a bar of 0.40 and 1.71 for predicting no change", "least_change_taken_as_resolved": "0.8 eV"}}, "failed": {"a barrier's change between two metals on one substrate": "an error of 0.44 eV, against a bar of 0.40 and 0.38 for predicting no change", "work of separation": "an error in a change of 1.04 J/m², against a bar of 0.45 and 0.54 for predicting no change"}}, "known_limit": "Against measurements of liquid metals on crystals with a gap, this method's works of separation did worse than predicting no change. They are those of ideal, clean faces, and can be many times the measured ones, above all on diamond, SiC and nitrides.", "warnings": ["Nothing tests how far the two crystals would react in time, or whether this interface could be grown. Other faces, endings or oxygen contents can give very different values."], "caution": "Some of these results are doubtful; see the notes after them.", "substrate": {"formula": "InSe", "space_group": "P-6m2", "lattice_lengths_A": [4.026, 4.026, 16.891], "face": "(0001)", "cells_in_the_ending": 1, "outer_planes_before_relaxing": "Se, In at 1.3 Å", "on_the_relaxed_bare_face": "each element's outermost atom lies at a depth of 0.0 Å for Se and 1.3 Å for In", "hse06_gap_eV": 1.1, "r2scan_rvv10_gap_without_spin_orbit_coupling_eV": 0.79, "spin_orbit_coupling_included": true, "bare_ionisation_energy_eV": 5.66, "bare_electron_affinity_eV": 4.56}, "film": {"formula": "Tc", "space_group": "P6_3/mmc", "lattice_lengths_A": [2.733, 2.733, 4.377], "face": "(0001)", "cells_in_the_ending": 1, "outer_planes_before_relaxing": "Tc, Tc at 2.2 Å", "note": "The lattice lengths are the unstrained crystal's, and the bare levels the strained film's.", "bare_work_function_eV": 4.83}, "fit": "9 cells of Tc(0001) on 4 of InSe(0001), with [2-1-10] along [11-20], in 56.1 Å² and 118 atoms; the film is strained by −1.8% and −1.8% in the plane and +1.4% along its normal", "values": {"electron_barrier_eV": -0.08, "hole_barrier_eV": 1.18, "work_of_separation_J_per_m2": 1.13, "shortest_distance_across_A": 2.58, "interface_dipole_eV": 0.35}, "standard_errors": {"electron_barrier_eV": 0.2, "hole_barrier_eV": 0.2, "interface_dipole_eV": 0.2}, "definitions": {"electron_barrier_eV": "The substrate's conduction edge less the Fermi level.", "hole_barrier_eV": "The Fermi level less the substrate's valence edge.", "work_of_separation_J_per_m2": "The energy to part the interface into two relaxed slabs, with the film still strained.", "shortest_distance_across_A": "The shortest distance between an atom of the substrate and one of the film.", "interface_dipole_eV": "How far joining raises the film's levels against the substrate's, from where a common vacuum level puts them.", "standard_errors": "Rough allowances for tied endings, a field in a slab, charge in r²SCAN's bands or a semimetal's gap on the k-mesh. They aren't statistical, and leave out the method's own error."}, "search": ["the learned potential PET-MAD, with D3's dispersion, relaxed 32 placings, and has a work of separation of 1.31 J/m² for this one", "InSe ends, before relaxing and in one cell of its face, in Se, In at 1.3 Å", "Tc ends, before relaxing and in one cell of its face, in Tc, Tc at 2.2 Å"], "other_endings": [], "bonding": "shortest distance across 2.58 Å (Tc–Se, the film's atom first); contacts within 1.17 times their covalent radii and 0.7 Å of both atoms' shortest: Tc–Se 12.5 per nm² at 2.58–2.69 Å", "structure": {"cell_A": [[8.052, 0.0, 0.0], [-4.026, 6.973, 0.0], [0.0, 0.0, 57.6]], "symbols": "Se In In Se Se In In Se Se In In Se Se In In Se Se In In Se Se In In Se Se In In Se Se In In Se Se In In Se Se In In Se Se In In Se Se In In Se Se In In Se Se In In Se Se In In Se Se In In Se Tc Tc Tc Tc Tc Tc Tc Tc Tc Tc Tc Tc Tc Tc Tc Tc Tc Tc Tc Tc Tc Tc Tc Tc Tc Tc Tc Tc Tc Tc Tc Tc Tc Tc Tc Tc Tc Tc Tc Tc Tc Tc Tc Tc Tc Tc Tc Tc Tc Tc Tc Tc Tc Tc", "substrate_atoms": 64, "positions_from_the_learned_potential_A": [[0.0, 0.01, 6.77], [0.0, 2.33, 8.04], [0.0, 2.32, 10.83], [0.0, 0.0, 12.1], [2.01, 1.16, 15.22], [0.0, 0.0, 16.49], [0.0, 0.0, 19.27], [2.01, 1.16, 20.54], [0.0, 0.0, 23.66], [0.0, 2.32, 24.93], [0.0, 2.32, 27.72], [0.0, 0.0, 28.99], [2.01, 1.16, 32.11], [-4.02, 6.97, 33.37], [-3.86, 6.87, 36.2], [2.07, 1.22, 37.64], [-2.01, 3.49, 6.77], [-2.01, 5.82, 8.04], [-2.01, 5.81, 10.83], [-2.01, 3.49, 12.1], [0.0, 4.65, 15.22], [-2.01, 3.49, 16.49], [-2.01, 3.49, 19.27], [0.0, 4.65, 20.54], [-2.01, 3.49, 23.66], [-2.01, 5.81, 24.93], [-2.01, 5.81, 27.72], [-2.01, 3.49, 28.99], [0.0, 4.65, 32.11], [-2.02, 3.5, 33.37], [-1.96, 3.56, 36.2], [0.13, 4.57, 37.63], [4.03, 0.01, 6.77], [4.03, 2.33, 8.04], [4.03, 2.32, 10.83], [4.03, -0.0, 12.1], [6.04, 1.16, 15.22], [4.03, -0.0, 16.49], [4.03, -0.0, 19.27], [6.04, 1.16, 20.54], [4.03, -0.0, 23.66], [4.03, 2.32, 24.93], [4.03, 2.32, 27.72], [4.03, -0.0, 28.99], [6.04, 1.16, 32.11], [-0.01, 6.97, 33.37], [-0.05, 6.88, 36.19], [6.1, 1.12, 37.34], [2.02, 3.49, 6.77], [2.02, 5.82, 8.04], [2.01, 5.81, 10.83], [2.01, 3.49, 12.1], [4.03, 4.65, 15.22], [2.01, 3.49, 16.49], [2.01, 3.49, 19.27], [4.03, 4.65, 20.54], [2.01, 3.49, 23.66], [2.01, 5.81, 24.93], [2.01, 5.81, 27.72], [2.01, 3.49, 28.99], [4.03, 4.65, 32.11], [2.01, 3.49, 33.32], [2.07, 3.45, 36.11], [4.0, 4.56, 37.63], [4.74, 1.9, 50.83], [3.4, 1.13, 48.69], [4.74, 1.9, 46.47], [3.4, 1.13, 44.29], [4.76, 1.89, 42.03], [3.4, 1.12, 39.9], [-0.62, 1.9, 50.83], [6.09, 1.13, 48.69], [-0.63, 1.9, 46.47], [6.08, 1.13, 44.29], [-0.63, 1.89, 42.04], [6.09, 1.13, 39.86], [2.06, 1.9, 50.83], [0.72, 1.13, 48.69], [2.06, 1.9, 46.47], [0.72, 1.13, 44.29], [2.06, 1.9, 42.02], [0.72, 1.12, 39.89], [2.06, 6.55, 50.83], [0.72, 5.78, 48.69], [2.06, 6.55, 46.47], [0.72, 5.77, 44.29], [2.06, 6.56, 42.03], [0.72, 5.78, 39.9], [-3.31, 6.55, 50.83], [3.4, 5.78, 48.69], [-3.31, 6.55, 46.47], [3.4, 5.77, 44.29], [-3.32, 6.56, 42.04], [3.41, 5.78, 39.9], [-0.62, 6.55, 50.83], [-1.97, 5.78, 48.69], [-0.63, 6.55, 46.47], [-1.97, 5.78, 44.28], [-0.61, 6.55, 42.04], [-1.96, 5.78, 40.01], [3.4, 4.22, 50.83], [2.06, 3.45, 48.69], [3.4, 4.22, 46.47], [2.06, 3.45, 44.28], [3.41, 4.23, 42.03], [2.06, 3.45, 39.96], [-1.97, 4.22, 50.83], [4.74, 3.45, 48.69], [-1.97, 4.22, 46.47], [4.74, 3.45, 44.29], [-1.96, 4.21, 42.04], [4.75, 3.46, 39.9], [0.72, 4.22, 50.83], [-0.62, 3.45, 48.69], [0.72, 4.22, 46.47], [-0.62, 3.45, 44.29], [0.72, 4.22, 42.02], [-0.62, 3.46, 39.89]], "relaxed_positions_A": [[0.0, 0.01, 6.77], [0.0, 2.33, 8.04], [0.0, 2.32, 10.83], [0.0, 0.0, 12.1], [2.01, 1.16, 15.22], [0.0, 0.0, 16.49], [0.0, 0.0, 19.27], [2.01, 1.16, 20.54], [0.0, 0.0, 23.66], [0.0, 2.32, 24.93], [0.0, 2.32, 27.72], [0.0, 0.0, 28.99], [2.01, 1.16, 32.11], [-4.03, 6.98, 33.38], [-3.81, 6.84, 36.2], [2.11, 1.17, 37.71], [-2.01, 3.49, 6.77], [-2.01, 5.82, 8.04], [-2.01, 5.81, 10.83], [-2.01, 3.49, 12.1], [0.0, 4.65, 15.22], [-2.01, 3.49, 16.49], [-2.01, 3.49, 19.27], [0.0, 4.65, 20.54], [-2.01, 3.49, 23.66], [-2.01, 5.81, 24.93], [-2.01, 5.81, 27.72], [-2.01, 3.49, 28.99], [0.0, 4.65, 32.11], [-2.02, 3.49, 33.36], [-1.95, 3.52, 36.19], [0.11, 4.58, 37.66], [4.03, 0.01, 6.77], [4.03, 2.33, 8.04], [4.03, 2.32, 10.83], [4.03, 0.0, 12.1], [6.04, 1.16, 15.22], [4.03, 0.0, 16.49], [4.03, 0.0, 19.27], [6.04, 1.16, 20.54], [4.03, 0.0, 23.66], [4.03, 2.32, 24.93], [4.03, 2.32, 27.72], [4.03, 0.0, 28.99], [6.04, 1.16, 32.11], [-0.01, 6.97, 33.36], [-0.01, 6.89, 36.19], [6.14, 1.09, 37.38], [2.02, 3.49, 6.77], [2.02, 5.82, 8.04], [2.01, 5.81, 10.83], [2.01, 3.49, 12.1], [4.03, 4.65, 15.22], [2.01, 3.49, 16.49], [2.01, 3.49, 19.27], [4.03, 4.65, 20.54], [2.01, 3.49, 23.66], [2.01, 5.81, 24.93], [2.01, 5.81, 27.72], [2.01, 3.49, 28.99], [4.03, 4.65, 32.11], [2.01, 3.49, 33.36], [2.1, 3.43, 36.18], [4.06, 4.55, 37.71], [4.76, 1.9, 50.88], [3.42, 1.13, 48.75], [4.75, 1.9, 46.52], [3.4, 1.13, 44.38], [4.77, 1.89, 42.08], [3.42, 1.12, 40.0], [-0.61, 1.9, 50.88], [6.1, 1.13, 48.75], [-0.61, 1.9, 46.52], [6.08, 1.13, 44.39], [-0.62, 1.89, 42.07], [6.1, 1.12, 39.95], [2.07, 1.9, 50.88], [0.73, 1.13, 48.75], [2.07, 1.9, 46.52], [0.72, 1.13, 44.39], [2.08, 1.89, 42.06], [0.74, 1.13, 40.0], [2.07, 6.55, 50.88], [0.73, 5.77, 48.75], [2.07, 6.54, 46.52], [0.72, 5.78, 44.38], [2.08, 6.55, 42.07], [0.73, 5.75, 39.99], [-3.3, 6.55, 50.88], [3.42, 5.77, 48.75], [-3.3, 6.54, 46.52], [3.4, 5.78, 44.39], [-3.29, 6.54, 42.07], [3.41, 5.76, 40.0], [-0.61, 6.55, 50.88], [-1.95, 5.77, 48.75], [-0.61, 6.54, 46.52], [-1.97, 5.78, 44.37], [-0.6, 6.54, 42.06], [-1.96, 5.77, 40.04], [3.41, 4.22, 50.88], [2.07, 3.45, 48.75], [3.41, 4.22, 46.52], [2.06, 3.45, 44.39], [3.43, 4.22, 42.06], [2.08, 3.44, 40.03], [-1.95, 4.22, 50.88], [4.76, 3.45, 48.75], [-1.96, 4.22, 46.52], [4.74, 3.46, 44.38], [-1.94, 4.21, 42.06], [4.76, 3.44, 40.0], [0.73, 4.22, 50.88], [-0.61, 3.45, 48.75], [0.73, 4.22, 46.52], [-0.63, 3.45, 44.38], [0.74, 4.22, 42.06], [-0.59, 3.45, 40.0]], "largest_force_eV_per_A": 0.054}, "notes_on_the_results": {"warnings": ["The Fermi level has reached r²SCAN's own conduction band, whose carriers hold it back, so the barriers are less sure. The edges are read just behind the relaxed atoms.", "A negative barrier's size isn't reliable, since the edges were corrected after the charge had settled, and the k-mesh misses the band's extremum. It means that there is little or no barrier, and that the other is about the gap."]}, "run_times": ["structure search with the learned potential PET-MAD and D3 (118 atoms): 114 s on 16 vCPUs (Intel Xeon).", "r²SCAN+rVV10 potentials and edges of a bulk crystal in our DFT code (8 atoms): 7 s on 16 vCPUs (AMD EPYC).", "HSE06 band edges of a bulk crystal in our DFT code (8 atoms): 10 s on 16 vCPUs (AMD EPYC).", "r²SCAN+rVV10 relaxation of a slab in our DFT code, 3 runs (54 to 118 atoms): 30 to 420 s each on 16 vCPUs (AMD EPYC, Intel Xeon).", "r²SCAN+rVV10 single point of a slab in our DFT code (118 atoms): 386 s on 60 vCPUs (Intel Xeon).", "r²SCAN+rVV10 single point of a slab in our DFT code, 2 runs (54 to 64 atoms): 29 to 180 s each on 16 vCPUs (AMD EPYC, Intel Xeon)."]}